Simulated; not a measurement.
{"material": "amorphous Al₅₃Si₄₂Ti₅ oxide", "family": "silicate, aluminate and oxynitride glasses", "design": {"Al": 53, "Mg": 0, "Sr": 0, "La": 0, "Y": 0, "Sc": 0, "Ta": 0, "Ti": 5, "nitrogen": 0}, "nominal_atomic_percent": {"Al": 19.38, "Si": 15.36, "Ti": 1.83, "O": 63.44}, "method": "One small cell of this glass, which a learned potential quenched from the melt. r²SCAN in the DFT code relaxed the atoms without spin, in a cell whose volume the potential had set, and HSE06 was run on the result. A gap lies between a cell's highest filled and lowest empty levels at Γ, so tail and defect states count. The formation energy is from the elements' crystals and O₂ and N₂ molecules, with no correction. The quench is many orders of magnitude faster than any real melt's, and the glass has no hydrogen or pores, so a deposited film may be denser or lighter. This composition may crystallise or unmix when it is really melted.", "check_against_measurements": "None of these values has been checked against measurements.", "atoms_in_the_cell": {"Al": 16, "O": 52, "Si": 12, "Ti": 2}, "shows_crystalline_order": false, "formation_energy_ev_per_atom": -3.03, "r2scan_gap_ev": 3.188, "hse06_gap_ev": 4.572, "relaxation": {"converged": true, "steps": 7, "energy_change_ev": -0.107, "largest_force_left_ev_per_angstrom": 0.035}, "structure_from_the_learned_potential": {"cubic_cell_side_angstrom": 10.285, "positions_angstrom": {"Al": [[4.596, 4.252, 9.194], [3.496, 5.321, 4.791], [3.318, 2.62, 5.27], [8.327, 1.463, 1.003], [7.146, 1.11, 3.277], [8.416, 3.955, 6.723], [1.918, 0.343, 5.472], [4.893, 7.62, 4.706], [0.376, 7.859, 0.874], [6.671, 2.137, 8.695], [7.561, 6.071, 1.954], [5.954, 3.444, 1.375], [4.275, 6.965, 7.707], [7.856, 6.667, 5.049], [9.669, 2.561, 8.694], [5.834, 4.529, 6.596]], "O": [[6.565, 7.736, 4.965], [3.056, 1.111, 4.306], [3.424, 3.153, 8.601], [9.512, 7.323, 5.335], [5.279, 8.321, 8.023], [4.261, 5.489, 0.002], [4.012, 9.039, 4.327], [9.109, 4.364, 8.431], [4.071, 9.794, 9.83], [7.721, 0.025, 1.899], [9.214, 9.848, 6.357], [1.344, 9.013, 5.591], [0.4, 7.002, 2.41], [0.215, 7.964, 7.704], [5.103, 5.374, 7.925], [8.452, 5.58, 0.542], [8.173, 1.345, 4.631], [2.905, 1.313, 6.7], [1.934, 2.715, 1.631], [0.51, 1.313, 5.216], [6.799, 3.243, 7.327], [1.763, 8.803, 0.556], [4.516, 3.924, 5.636], [9.083, 2.222, 6.97], [4.443, 6.252, 3.637], [4.09, 7.869, 1.358], [7.344, 5.259, 6.029], [6.119, 5.114, 1.86], [9.794, 4.462, 5.655], [4.029, 6.658, 5.975], [2.772, 5.187, 1.989], [0.386, 6.439, 9.791], [8.385, 5.9, 3.511], [2.734, 7.206, 8.491], [8.269, 1.854, 9.563], [1.059, 5.463, 7.579], [1.643, 5.673, 4.958], [5.53, 0.798, 3.631], [5.894, 3.228, 9.886], [1.966, 3.452, 6.41], [0.086, 4.249, 2.737], [5.876, 0.683, 8.325], [9.854, 1.776, 1.638], [4.447, 2.983, 2.01], [7.222, 2.426, 2.012], [7.034, 7.707, 1.867], [2.863, 3.722, 3.966], [6.72, 9.259, 10.033], [9.159, 8.634, 0.565], [3.483, 10.281, 2.019], [0.998, 2.002, 8.532], [0.066, 3.786, 0.104]], "Si": [[3.291, 9.181, 0.833], [3.035, 3.622, 2.345], [10.203, 8.55, 6.197], [4.106, 0.109, 3.49], [5.47, 9.565, 9.009], [0.993, 4.76, 6.151], [1.207, 6.875, 8.346], [9.584, 5.13, 9.843], [7.647, 8.892, 1.005], [9.3, 1.095, 5.739], [0.395, 3.125, 1.614], [2.307, 2.43, 7.758]], "Ti": [[0.024, 5.833, 3.65], [4.342, 6.126, 1.66]]}}, "structure_relaxed_by_dft": {"cubic_cell_side_angstrom": 10.285, "positions_angstrom": {"Al": [[4.581, 4.237, 9.217], [3.503, 5.319, 4.782], [3.327, 2.607, 5.274], [8.327, 1.463, 1.002], [7.146, 1.087, 3.285], [8.404, 3.974, 6.726], [1.919, 0.334, 5.48], [4.903, 7.599, 4.704], [0.359, 7.868, 0.844], [6.656, 2.129, 8.688], [7.577, 6.08, 1.966], [5.963, 3.464, 1.38], [4.283, 6.962, 7.72], [7.866, 6.7, 5.064], [9.667, 2.559, 8.702], [5.821, 4.545, 6.607]], "O": [[6.573, 7.762, 4.946], [3.069, 1.085, 4.311], [3.408, 3.138, 8.619], [9.497, 7.359, 5.392], [5.305, 8.312, 8.013], [4.231, 5.438, 0.055], [3.996, 8.998, 4.293], [9.104, 4.372, 8.436], [4.042, 9.782, 9.795], [7.757, 0.019, 1.903], [9.211, 9.872, 6.376], [1.345, 9.016, 5.652], [0.378, 6.999, 2.381], [0.215, 8.002, 7.754], [5.094, 5.362, 7.957], [8.501, 5.577, 0.57], [8.174, 1.363, 4.634], [2.921, 1.329, 6.699], [1.953, 2.718, 1.619], [0.516, 1.317, 5.226], [6.79, 3.247, 7.325], [1.748, 8.805, 0.542], [4.523, 3.916, 5.63], [9.067, 2.236, 6.979], [4.489, 6.214, 3.638], [4.099, 7.872, 1.33], [7.336, 5.275, 6.036], [6.139, 5.136, 1.844], [9.786, 4.454, 5.662], [4.043, 6.641, 5.987], [2.742, 5.227, 2.039], [0.4, 6.428, 9.778], [8.42, 5.915, 3.527], [2.741, 7.218, 8.503], [8.26, 1.846, 9.561], [1.063, 5.499, 7.55], [1.635, 5.661, 4.933], [5.527, 0.763, 3.602], [5.891, 3.214, 9.892], [1.963, 3.47, 6.42], [0.075, 4.231, 2.685], [5.861, 0.677, 8.311], [9.879, 1.743, 1.611], [4.443, 3.059, 2.019], [7.224, 2.422, 2.014], [7.067, 7.714, 1.889], [2.845, 3.698, 3.973], [6.669, 9.279, 10.075], [9.152, 8.637, 0.51], [3.467, 10.272, 1.999], [0.985, 1.98, 8.506], [0.067, 3.744, 0.067]], "Si": [[3.288, 9.18, 0.808], [3.021, 3.663, 2.351], [10.197, 8.573, 6.244], [4.099, 0.077, 3.476], [5.458, 9.563, 9.004], [0.988, 4.769, 6.135], [1.218, 6.893, 8.342], [9.6, 5.117, 9.841], [7.647, 8.893, 1.002], [9.302, 1.106, 5.749], [0.409, 3.093, 1.579], [2.303, 2.427, 7.758]], "Ti": [[0.035, 5.808, 3.592], [4.344, 6.143, 1.672]]}}, "run_times": ["a learned potential's quench at 7 K/ps in LAMMPS, 4 melts to a run, 4 runs (402 atoms): 3,069 to 3,601 s each on 4 vCPUs (Intel Xeon).", "a learned potential's quench of 6 small cells in LAMMPS (82 atoms): 370 s on 4 vCPUs (AMD EPYC).", "r²SCAN relaxation, 6 runs (82 atoms): 22 to 53 s each on 16 vCPUs (AMD EPYC).", "r²SCAN single point, 6 runs (82 atoms): 7 to 11 s each on 16 vCPUs (AMD EPYC, Intel Xeon).", "HSE06 single point, 6 runs (82 atoms): 18 to 30 s each on 16 vCPUs (AMD EPYC, Intel Xeon)."]}